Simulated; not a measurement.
{"series": "Adsorption of TiCl4 on amorphous Al₂O₃", "what_changes": "how the surface is ended", "about": "These values are gathered from the members' own records, and the series may have further members that aren't given here. A pair of members is compared in the methods that have both. The methods disagree on it if two put it in opposite orders, each by more than any stated margin, and it's otherwise too close to tell if one is within that margin. Signs are counted likewise. A percentage is null where the mean size is within the margin. Agreement between methods doesn't show that they're right.", "quantities": [{"quantity": "adsorption energy, in eV", "methods_and_checks": ["Plane-wave PAW DFT, with one adsorbate in a periodic slab's cell. A learned potential proposed the poses, r²SCAN+rVV10 relaxed the best, and the other functionals took its lowest structure, which they relaxed again on metals and left as it was elsewhere, so another form may be lower in them. Each value is for the lowest structure found in which the adsorbate stays whole, counted from the clean slab and the free adsorbate, and is negative for binding. A member that reacted in every start, or in effect in its lowest structure, is missing. Reactions weren't searched for and no barrier was calculated, so a member with no remark on a lower product may be only metastable too. Members can also differ in their cell, as each one's coverage shows, and unlike surfaces in their slab's thickness and in how fully they're ended."], "members": [{"member": "bare amorphous Al₂O₃", "note": "0.9 per nm²; Ti bonded to the surface's O at 1.98 Å; the search also met a lower product of a reaction, at -3.07 eV in r²SCAN+rVV10; its class is unchecked against measurements. ", "r²SCAN+rVV10": -2.5, "rev-vdW-DF2": -2.19, "RPBE-D3": -1.96, "HSE06-D3": -2.68, "ωB97M-V": -2.47}, {"member": "amorphous Al₂O₃ with 7.2 F per nm²", "note": "0.9 per nm²; Ti bonded to the surface's O at 1.73 Å, with 1 Ti–Cl bond much stretched, with 3 Al–O and 1 Al–F bonds of the slab opened, reaching below the outermost atoms; counted from a metastable form of the clean slab; its class is unchecked against measurements; its own record has a doubt", "r²SCAN+rVV10": -1.62, "rev-vdW-DF2": -1.28, "RPBE-D3": -1.19, "HSE06-D3": -1.87, "ωB97M-V": -1.68}, {"member": "amorphous Al₂O₃ with 7.2 OH per nm²", "note": "0.9 per nm²; Ti bonded to the surface's O at 2.12 Å, reaching below the outermost atoms; counted from a metastable form of the clean slab; its class is unchecked against measurements", "r²SCAN+rVV10": -1.6, "rev-vdW-DF2": -1.27, "RPBE-D3": -1.27, "HSE06-D3": -1.75, "ωB97M-V": -1.71}], "agreement": {"margin": 0.05, "all methods": {"on_each_member's_sign": {"agree": 3, "disagree": 0}, "on_each_pair's_order": {"agree": 2, "disagree": 1}}, "rev-vdW-DF2 against r²SCAN+rVV10": {"on_each_member's_sign": {"agree": 3, "disagree": 0}, "on_each_pair's_order": {"agree": 2, "disagree": 0, "too_close_to_tell": 1}, "mean_difference": 0.327, "mean_absolute_difference_as_percent_of_the_mean_size": 17.1, "mean_absolute_difference_in_changes_between_members_as_percent_of_their_mean_size": 3.3}, "RPBE-D3 against r²SCAN+rVV10": {"on_each_member's_sign": {"agree": 3, "disagree": 0}, "on_each_pair's_order": {"agree": 2, "disagree": 0, "too_close_to_tell": 1}, "mean_difference": 0.433, "mean_absolute_difference_as_percent_of_the_mean_size": 22.7, "mean_absolute_difference_in_changes_between_members_as_percent_of_their_mean_size": 23.3}, "HSE06-D3 against r²SCAN+rVV10": {"on_each_member's_sign": {"agree": 3, "disagree": 0}, "on_each_pair's_order": {"agree": 2, "disagree": 0, "too_close_to_tell": 1}, "mean_difference": -0.193, "mean_absolute_difference_as_percent_of_the_mean_size": 10.1, "mean_absolute_difference_in_changes_between_members_as_percent_of_their_mean_size": 11.1}, "ωB97M-V against r²SCAN+rVV10": {"on_each_member's_sign": {"agree": 3, "disagree": 0}, "on_each_pair's_order": {"agree": 2, "disagree": 0, "too_close_to_tell": 1}, "mean_difference": -0.0467, "mean_absolute_difference_as_percent_of_the_mean_size": 3.5, "mean_absolute_difference_in_changes_between_members_as_percent_of_their_mean_size": 15.6}}}]}